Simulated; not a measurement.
{"property": "segregation of a dopant, solute or vacancy to a planar fault", "host": "Ag", "host_structure": "fcc", "fault": "top of the slip by 1/6[1 1 -2] on (1 1 1)", "guest": "Mg on a site of Ag", "series": ["Guests on sites of Ag at the top of the slip by 1/6[1 1 -2] on (1 1 1) in fcc Ag"], "definition": "A segregation energy is that of the cell with the guest at a site, less that with it at the reference, 10.7 Å from the fault's middle. A negative one means that the fault binds the guest. The crystal has slipped by 0.52 of the vector, where its energy is highest, so a negative one lowers the barrier to slip.", "method": "r²SCAN, with plane waves and PAW, in a fixed periodic cell of 108 sites, in which the faults lie 21 Å apart and the guest 10.1 Å from its images. The learned potential PET-MAD, which knows no charge, relaxed 15 starts, with the guest or its neighbours pushed off each site. r²SCAN relaxed every atom, from each ideal site, keeping each start's symmetry, with each atomic plane's centre held sideways. The plane waves faded out smoothly about a cutoff of 420 eV, with Gaussian smearing of 0.2 eV, and energies are taken to zero width. It was relaxed on 4×4×1 k-points, and its energy is on 6×6×2. The DFT code's search for lower electronic states ran on each final structure, on the coarser mesh, and included magnetic ones. PBEsol and RPBE repeated the main sites as single points on r²SCAN's structures, at 330 and 330 eV. The structures were scaled by 0.988 for PBEsol and 1.026 for RPBE, which brings the pure host to that functional's own volume. There is no spin–orbit coupling, and no vibration or temperature. Neighbours are listed out to 3.54 Å, or to 1.22 times the nearest one's distance if that is more.", "known_errors": "These segregation energies haven't been checked against measurements. Wider or longer cells, or denser k-meshes, moved the energies of ten substitutional solutes in nonmagnetic elemental metals by 0.005 eV (5%) on average, and at most by 0.02. Larger cells weren't tried in compounds. A search with three times the starts and no symmetry changed one of 13 cases drawn at random, none of them an interstitial, by over 0.01 eV. That was Ni in TiN, by 0.06, which can leave its site in several directions. A metal's expansion is an estimate, corrected by the finer mesh's stress and a guessed stiffness, and can differ by 0.05 Å from its relaxed structure's.", "segregation_energy_on_the_site_nearest_the_fault's_middle_eV": {"r2SCAN": -0.003, "PBEsol": -0.014, "RPBE": -0.001}, "agreement": "A method is within 0.01 of zero, so the sign is unsure. They span 0.013, or 217% of their mean size.", "sites": [{"height_ang": -1.22, "segregation_energy_eV": {"r2SCAN": -0.003, "PBEsol": -0.014, "RPBE": -0.001}, "r2SCAN": {"without_the_guest": {"neighbours_ang": "2 Ag at 2.839, 9 Ag at 2.904, 1 Ag at 3.479, 1 Ag at 3.527", "bader_charge_e": 0.0}, "neighbours_ang": "2 Ag at 2.834, 4 Ag at 2.900, 3 Ag at 2.907, 2 Ag at 2.912, 1 Ag at 3.459, 1 Ag at 3.511", "move_off_the_site_ang": 0.01, "bader_charge_e": 1.56, "segregation_on_the_coarser_mesh_eV": -0.016}}, {"height_ang": -3.59, "segregation_energy_eV": {"r2SCAN": 0.0, "PBEsol": -0.004, "RPBE": -0.001}, "r2SCAN": {"without_the_guest": {"neighbours_ang": "12 Ag at 2.903", "bader_charge_e": 0.0}, "neighbours_ang": "9 Ag at 2.902, 3 Ag at 2.905", "move_off_the_site_ang": 0.0, "bader_charge_e": 1.57, "segregation_on_the_coarser_mesh_eV": -0.008}}, {"height_ang": -5.96, "segregation_energy_eV": {"r2SCAN": 0.003}, "r2SCAN": {"without_the_guest": {"neighbours_ang": "12 Ag at 2.903", "bader_charge_e": 0.0}, "neighbours_ang": "12 Ag at 2.902", "move_off_the_site_ang": 0.0, "bader_charge_e": 1.57, "segregation_on_the_coarser_mesh_eV": 0.003}}, {"height_ang": -8.33, "segregation_energy_eV": {"r2SCAN": 0.001}, "r2SCAN": {"without_the_guest": {"neighbours_ang": "12 Ag at 2.903", "bader_charge_e": 0.0}, "neighbours_ang": "12 Ag at 2.902", "move_off_the_site_ang": 0.0, "bader_charge_e": 1.57, "segregation_on_the_coarser_mesh_eV": 0.003}}, {"height_ang": -10.7, "role": "the reference", "stands_at_eV": 0.0, "r2SCAN": {"without_the_guest": {"neighbours_ang": "12 Ag at 2.903", "bader_charge_e": 0.0}, "neighbours_ang": "12 Ag at 2.902", "move_off_the_site_ang": 0.0, "bader_charge_e": 1.57}}], "change_in_the_fault's_energy_for_each_percent_of_those_sites_mJ_per_m2": {"about": "It's an estimate for dilute guests spread at random, with no segregation. One part sums the energies on the 6 atomic planes of Ag nearest the fault, and is uncertain by about 0.7, from the reference alone. The other is from the fault's own stress, as each per cent changes the lattice by +0.012%, taken as alike along all axes.", "r2SCAN": 0.1, "its_parts": {"from_the_sites": 0.0, "from_the_lattice": 0.1}}, "relaxation_volume_at_the_reference_from_the_cell's_pressure_r2SCAN_ang3": 0.6, "clean_fault_r2SCAN": {"energy_mJ_per_m2": 103, "expansion_along_the_normal_ang": 0.07, "volume_for_each_site_ang3": 17.36}, "perfect_crystal_r2SCAN": {"space_group": "Fm-3m (225)", "unstrained_cell_to_which_the_indices_refer": {"a_ang": 4.105, "b_ang": 4.105, "c_ang": 4.105, "alpha": 90.0, "beta": 90.0, "gamma": 90.0}, "bulk_modulus_at_fixed_shape_and_sites_GPa": 103}, "structures_r2SCAN": {"about": "The atoms are those nearest the guest, in Å from it, with z along the fault's normal.", "cell_ang": [[8.708, -5.028, 0.0], [0.0, 10.055, 0.0], [0.755, 0.436, 21.407]], "at_a_height_of_-1.22_ang": ["Mg 0.000 0.000 0.000", "Ag 0.760 -1.242 2.431", "Ag -0.696 1.279 2.431", "Ag 1.453 -2.508 -0.009", "Ag -1.445 2.512 -0.009", "Ag -1.450 -2.514 -0.014", "Ag -2.902 0.001 -0.014", "Ag 1.452 2.517 -0.014", "Ag 2.906 -0.001 -0.014", "Ag -1.449 -0.837 -2.378", "Ag 1.453 -0.836 -2.382", "Ag 0.002 1.676 -2.382", "Ag -2.138 -1.235 2.423", "Ag 2.200 1.270 2.424", "Ag 0.002 -3.345 -2.383", "Ag -2.896 1.675 -2.383", "Ag 2.900 1.674 -2.381", "Ag -0.694 -3.753 2.429", "Ag -3.597 1.276 2.429", "Ag 3.660 -1.240 2.431", "Ag 0.756 3.790 2.431", "Ag -0.694 -0.401 4.803", "Ag 2.209 -3.756 2.430", "Ag -2.149 3.791 2.430", "Ag -4.353 -2.513 -0.012", "Ag 0.003 -5.026 -0.011", "Ag -4.351 2.515 -0.011", "Ag -4.355 -0.840 -2.386", "Ag -2.905 -3.352 -2.386", "Ag 2.908 -3.351 -2.384"], "at_the_reference": ["Mg 0.000 0.000 0.000", "Ag 1.450 2.512 0.000", "Ag 2.901 0.000 0.000", "Ag -1.450 -2.512 0.000", "Ag 1.450 -2.512 0.000", "Ag -2.901 0.000 0.000", "Ag -1.450 2.512 0.000", "Ag 1.451 0.838 2.371", "Ag -1.451 -0.838 -2.371", "Ag 0.000 -1.676 2.372", "Ag 1.451 -0.838 -2.372", "Ag -1.451 0.838 2.372", "Ag 0.000 1.676 -2.372", "Ag 0.000 -3.349 -2.371", "Ag 2.900 -1.674 2.371", "Ag -2.900 1.674 -2.371", "Ag 0.000 3.349 2.371", "Ag 2.900 1.674 -2.371", "Ag -2.900 -1.674 2.371", "Ag 4.354 2.514 0.000", "Ag 0.000 5.028 0.000", "Ag -4.354 2.514 0.000", "Ag 2.905 3.352 2.372", "Ag -4.355 -0.840 -2.372", "Ag 4.355 0.840 2.372", "Ag -2.905 -3.352 -2.372", "Ag 1.451 -4.192 2.372", "Ag 2.905 -3.352 -2.372", "Ag -2.905 3.352 2.372", "Ag -1.451 4.192 -2.372"]}, "run_times": ["r²SCAN relaxation of the perfect crystal, in the DFT code (1 atoms): 11 s on 8 vCPUs (AMD EPYC).", "r²SCAN single points of the perfect crystal, in the DFT code (9 atoms): 43 s on 8 vCPUs (AMD EPYC).", "r²SCAN relaxations and single points along a slip, in the DFT code, 2 runs (9 atoms): 97 to 761 s each on 16 vCPUs (AMD EPYC).", "a search of a guest's sites and forms on the learned potential PET-MAD (108 atoms): 45 s on 16 vCPUs (AMD EPYC).", "r²SCAN runs of the wide cell without a guest, in the DFT code, 2 runs (108 atoms): 79 to 490 s each on 16 vCPUs (AMD EPYC, Intel Xeon 6975P-C).", "r²SCAN relaxation and single point of a guest at one site, in the DFT code, 5 runs (108 atoms): 960 to 1,595 s each on 16 vCPUs (AMD EPYC, Intel Xeon, Intel Xeon 6975P-C, Intel Xeon Platinum 8488C).", "PBEsol search for the perfect crystal's volume, in the DFT code (1 atoms): 5 s on 8 vCPUs (AMD EPYC).", "PBEsol single points on r²SCAN's structures, in the DFT code, 3 runs (108 atoms): 478 to 813 s each on 16 vCPUs (Intel Xeon, Intel Xeon 6975P-C).", "RPBE search for the perfect crystal's volume, in the DFT code (1 atoms): 6 s on 8 vCPUs (AMD EPYC).", "RPBE single points on r²SCAN's structures, in the DFT code, 3 runs (108 atoms): 338 to 944 s each on 16 vCPUs (Intel Xeon, Intel Xeon 6975P-C)."]}